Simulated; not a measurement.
{"title": "Ordered monolayers of R–COOH (R = 11-aminoundecyl) on bare rutile SnO₂(110)", "method": "Plane-wave PAW DFT in VASP 6.6.1, at 0 K with no vibrations. rev-vdW-DF2 relaxed the structures, and r²SCAN+rVV10, optB88-vdW and BEEF-vdW are single points on those. The three vdW-DFs use VASP's recommended PAW datasets at 500 eV, and r²SCAN+rVV10 harder ones at 600 eV. The single points have real-space projectors, a dipole correction and on a metal a finer mesh of k-points than the relaxations. Smearing is Gaussian, of 0.15 eV on a metal and otherwise 0.03, and energies are extrapolated to none. At each density, rigid molecules with extended chains were packed from random starts, the learned potential PET-MAD-S with D3 relaxed and varied the best of those, and DFT relaxed the lowest few. The free molecule is the lowest of up to four conformers, with its chain extended. A second search on the potential began from the lowest arrangements of the heads and their protons that it had found with ethyl tails.", "known_errors": "This kind of calculation missed our marks against measured monolayers, each of which was compared at its measured density, or else at the one with the lowest energy per molecule. For 33 layers the change of work function was off by 0.5 to 0.6 eV (69 to 87%, by the functional), mostly too negative, which is about as poor as guessing one value. Only 8 of those were measured from a clean face, and there rev-vdW-DF2 was off by 0.4 eV (56%). The tilts of 22 were off by 23° (109%), mostly too large. The thicknesses of 13 were off by 18%, and the densities of 18 by 19%, both mostly too small. The energies are unchecked. A second, harder search of 55 random layers found a packing over 0.1 eV lower for 3 of them, by up to 0.3 eV (16%). It moved their changes of work function, which depend strongly on the packing, by about 0.14 eV (12%) on average, and by up to 1.6 eV. Finer k-points moved 16 layers' energies by at most 0.02 eV (0.3% on average). The layer is a perfect crystal with at most three molecules in its cell, on a flat face. So small a cell can space the heads unevenly, which overstates a layer's crowding. A real layer has disordered chains, domains and pinholes, and may rebuild the face, as thiolates do on Cu, Ag and Au by binding adatoms. The search started from the stated form of the head, with acidic protons free to move, so another form may be lower. No barrier to forming the layer, or to its falling apart, was calculated. The energies leave out the entropy that a gas loses on binding, and any solvent, so they don't by themselves say which density forms. ", "face": {"name": "bare rutile SnO₂(110)", "made": "The slab was cut from the bulk crystal, with 4 trilayers, of which the lowest 2 are held. Its back is bare and relaxed. It keeps the lattice constants of r²SCAN+rVV10, and was relaxed again in each layer's own cell.", "caveat": "Binding on this face changes with the number of layers. On the bare slab, split water is bound about 0.1 eV (6%) more weakly than with five or six."}, "molecule": {"formula": "C₁₂H₂₅NO₂", "smiles": "OC(=O)CCCCCCCCCCCN", "R": "11-aminoundecyl"}, "equation": "R–COOH → RCOO* + H*", "notation": "* marks what is on the face, and a negative energy is downhill from the clean face and the gas. The H* is on one of the face's anions. A tilt is from the face's normal, and the thickness runs from the clean face's highest atom to each molecule's highest, both other than H, and is averaged over the cell's molecules. The change of work function is that of the vacuum level over the face, against that under the slab. It leaves out band bending.", "layers": [{"molecules_per_nm²": 4.66, "area_per_molecule_Å²": 21.5, "molecules_in_the_cell": 2, "k_points": "3×3", "energy_of_the_equation_per_molecule_eV": {"rev-vdW-DF2": -2.77, "r²SCAN+rVV10": -3.04, "optB88-vdW": -3.28, "BEEF-vdW": -2.23}, "energy_per_area_in_rev-vdW-DF2_eV_per_nm²": -12.9, "change_of_work_function_eV": {"rev-vdW-DF2": -3.23, "r²SCAN+rVV10": -3.32, "optB88-vdW": -3.22, "BEEF-vdW": -3.13}, "tilt_of_each_tail_degrees": [38, 39], "thickness_Å": 13.8, "gauche_bonds_within_the_cell's_tails": 0, "each_molecule's_bonds_to_the_face_Å": ["O–Sn 2.16, O–Sn 2.17", "none"], "packings_relaxed_with_the_potential": 480, "DFT's_other_packings_above_it_eV_per_molecule": [0.06, 0.12], "notes_on_the_results": {"doubts": ["Not every molecule has a bond to the face, going by distances.", "Protons moved as it relaxed. In each cell the molecules have given 1 to the face, where by the equation they give 2. The values are of the relaxed structure."]}}, {"molecules_per_nm²": 3.11, "area_per_molecule_Å²": 32.2, "molecules_in_the_cell": 2, "k_points": "2×3", "energy_of_the_equation_per_molecule_eV": {"rev-vdW-DF2": -3.22, "r²SCAN+rVV10": -3.54, "optB88-vdW": -3.71, "BEEF-vdW": -2.82}, "energy_per_area_in_rev-vdW-DF2_eV_per_nm²": -10.0, "change_of_work_function_eV": {"rev-vdW-DF2": -2.5, "r²SCAN+rVV10": -2.56, "optB88-vdW": -2.5, "BEEF-vdW": -2.4}, "tilt_of_each_tail_degrees": [54, 56], "thickness_Å": 10.1, "gauche_bonds_within_the_cell's_tails": 0, "each_molecule's_bonds_to_the_face_Å": ["O–Sn 2.16", "O–Sn 2.17, O–Sn 2.17"], "packings_relaxed_with_the_potential": 480, "DFT's_other_packings_above_it_eV_per_molecule": [0.08, 0.1]}, {"molecules_per_nm²": 2.33, "area_per_molecule_Å²": 42.9, "molecules_in_the_cell": 1, "k_points": "3×3", "energy_of_the_equation_per_molecule_eV": {"rev-vdW-DF2": -3.39, "r²SCAN+rVV10": -3.81, "optB88-vdW": -3.87, "BEEF-vdW": -2.98}, "energy_per_area_in_rev-vdW-DF2_eV_per_nm²": -7.9, "change_of_work_function_eV": {"rev-vdW-DF2": -2.47, "r²SCAN+rVV10": -2.55, "optB88-vdW": -2.47, "BEEF-vdW": -2.4}, "tilt_of_each_tail_degrees": [67], "thickness_Å": 7.9, "gauche_bonds_within_the_cell's_tails": 0, "each_molecule's_bonds_to_the_face_Å": ["O–Sn 2.15, O–Sn 2.20"], "packings_relaxed_with_the_potential": 240, "DFT's_other_packings_above_it_eV_per_molecule": [0.05, 0.16]}], "between_the_densities": {"molecules_per_nm²_with_the_lowest_energy_per_molecule": {"rev-vdW-DF2": 2.33, "r²SCAN+rVV10": 2.33, "optB88-vdW": 2.33, "BEEF-vdW": 2.33}, "one_density_is_within_0.05_eV_of_the_lowest_in_every_method": true, "energy_of_each_added_molecule_eV": {"from 2.33 to 3.11 per nm²": {"rev-vdW-DF2": -2.7, "r²SCAN+rVV10": -2.7, "optB88-vdW": -3.2, "BEEF-vdW": -2.3}, "from 3.11 to 4.66 per nm²": {"rev-vdW-DF2": -1.9, "r²SCAN+rVV10": -2.0, "optB88-vdW": -2.4, "BEEF-vdW": -1.1}}, "note": "An added molecule's energy is a small difference between two layers, which magnifies their errors several times."}, "structure_of_one_layer": {"molecules_per_nm²": 3.11, "cell_Å": [[-9.087, 1.833, 0.0], [1.224, -7.332, 0.0], [0.0, 0.0, 48.0]], "atoms_Å": ["O -4.55 0.92 1.00 held", "Sn -2.62 -1.83 2.57 held", "Sn -2.01 -5.50 2.16 held", "O -2.03 0.10 2.29 held", "O -3.22 -3.77 2.29 held", "O -4.55 0.92 3.62 held", "O -2.62 -1.83 4.56 held", "Sn -4.55 0.92 5.63 held", "Sn -3.93 -2.75 5.90 held", "O -2.76 -4.42 5.74 held", "O -1.26 -6.58 5.75 held", "O -2.62 -1.83 7.17 held", "O -4.54 0.90 7.77", "Sn -2.61 -1.85 9.24", "Sn -2.00 -5.51 9.10", "O -2.05 0.15 9.20", "O -3.18 -3.83 9.15", "O -4.57 0.92 10.44", "O 0.06 -0.13 11.32", "Sn -4.49 0.88 12.51", "Sn -3.87 -2.74 12.65", "O -2.76 -4.46 12.51", "O -1.21 -6.61 12.38", "O -2.63 -1.84 13.94", "O -0.70 -4.58 1.00 held", "Sn -0.00 -0.00 2.57 held", "Sn 0.61 -3.67 2.16 held", "O -7.27 -3.56 2.29 held", "O -0.60 -1.94 2.29 held", "O -0.70 -4.58 3.62 held", "O -0.00 0.00 4.56 held", "Sn -0.70 -4.58 5.63 held", "Sn -1.31 -0.92 5.90 held", "O -0.14 -2.59 5.74 held", "O -7.72 -2.91 5.75 held", "O -0.00 -0.00 7.17 held", "O -0.69 -4.60 7.77", "Sn 0.00 -0.01 9.26", "Sn 0.62 -3.67 9.10", "O -7.29 -3.53 9.24", "O -0.55 -1.99 9.14", "O -0.70 -4.55 10.45", "O -5.20 -3.70 11.33", "Sn -0.70 -4.62 12.52", "Sn -1.33 -0.98 12.67", "O -0.09 -2.66 12.75", "O -7.73 -2.95 12.58", "O 0.01 0.01 13.98", "O -7.17 -0.92 1.00 held", "Sn -5.24 -3.67 2.57 held", "Sn -5.86 -0.00 2.16 held", "O -4.65 -1.73 2.29 held", "O -5.84 -5.60 2.29 held", "O -7.17 -0.92 3.62 held", "O -5.24 -3.67 4.56 held", "Sn -7.17 -0.92 5.63 held", "Sn -6.56 -4.58 5.90 held", "O -6.61 1.08 5.74 held", "O -5.10 -1.08 5.75 held", "O -5.24 -3.67 7.17 held", "O -7.15 -0.94 7.78", "Sn -5.23 -3.68 9.26", "Sn -5.85 -0.01 9.10", "O -4.68 -1.70 9.21", "O -5.80 -5.66 9.18", "O -7.18 -0.90 10.48", "O -2.56 -1.91 11.26", "Sn -7.14 -0.95 12.56", "Sn -6.54 -4.62 12.61", "O -6.55 1.04 12.76", "O -5.08 -1.08 12.51", "O -5.28 -3.63 14.00", "O -7.85 0.41 15.70", "C -7.11 -0.59 15.71", "O -6.81 -1.32 14.66", "C -6.47 -1.01 17.02", "C -6.00 -2.46 17.13", "C -5.49 -2.80 18.53", "C -5.06 -4.26 18.66", "C -4.47 -4.60 20.03", "C -4.10 -6.07 20.19", "C -3.48 -6.40 21.55", "C -3.09 -7.87 21.69", "C -2.43 -8.20 23.04", "C -1.88 -9.63 23.09", "C -1.24 -9.98 24.43", "N -0.45 -11.22 24.31", "H -7.20 -0.76 17.82", "H -5.62 -0.32 17.17", "H -6.83 -3.15 16.86", "H -5.19 -2.65 16.41", "H -4.63 -2.14 18.77", "H -6.26 -2.57 19.28", "H -5.93 -4.92 18.46", "H -4.32 -4.50 17.87", "H -3.58 -3.97 20.21", "H -5.20 -4.32 20.82", "H -3.38 -6.35 19.39", "H -4.99 -6.70 20.03", "H -2.58 -5.77 21.71", "H -4.20 -6.14 22.35", "H -3.98 -8.51 21.55", "H -2.38 -8.14 20.88", "H -1.61 -7.49 23.23", "H -3.18 -8.05 23.84", "H -1.12 -9.75 22.30", "H -2.68 -10.35 22.86", "H -0.55 -9.17 24.73", "H -2.03 -10.02 25.21", "H -0.13 -11.53 25.23", "H -1.03 -11.97 23.93", "O -0.97 -4.99 14.64", "C -1.84 -5.76 15.19", "O -2.88 -6.29 14.64", "C -1.60 -6.13 16.63", "C -1.14 -7.60 16.70", "C -0.62 -8.01 18.07", "C -0.22 -9.49 18.13", "C 0.44 -9.87 19.45", "C 0.82 -11.35 19.57", "C 1.46 -11.71 20.90", "C 1.83 -13.19 21.02", "C 2.47 -13.57 22.36", "C 2.84 -15.05 22.44", "C 3.46 -15.46 23.77", "N 3.82 -16.88 23.76", "H -2.53 -5.99 17.20", "H -0.83 -5.46 17.04", "H -1.96 -8.26 16.37", "H -0.33 -7.75 15.96", "H 0.26 -7.39 18.33", "H -1.39 -7.80 18.85", "H -1.12 -10.12 17.96", "H 0.47 -9.70 17.29", "H 1.34 -9.25 19.60", "H -0.24 -9.61 20.29", "H 1.50 -11.61 18.74", "H -0.09 -11.97 19.42", "H 2.37 -11.09 21.06", "H 0.78 -11.45 21.73", "H 0.93 -13.81 20.86", "H 2.52 -13.46 20.20", "H 3.37 -12.94 22.52", "H 1.77 -13.31 23.18", "H 3.55 -15.31 21.63", "H 1.94 -15.66 22.26", "H 4.38 -14.87 23.95", "H 2.75 -15.18 24.59", "H 4.28 -17.14 24.64", "H 2.99 -17.47 23.68", "H 0.50 -0.62 14.64", "H -5.78 -2.91 14.48"]}, "run_times": ["rev-vdW-DF2 relaxation of a molecule in VASP, with the learned potential PET-MAD-S choosing the steps, 4 runs (40 atoms): 413 to 710 s each on 32 vCPUs (AMD EPYC).", "single points of a molecule in VASP, in rev-vdW-DF2, optB88-vdW, BEEF-vdW (40 atoms): 403 s on 32 vCPUs (AMD EPYC).", "single points of a molecule in VASP, in r²SCAN+rVV10 (40 atoms): 437 s on 32 vCPUs (AMD EPYC).", "search over packings with the learned potential PET-MAD-S and D3, 12 runs (70 to 152 atoms): 869 to 2,040 s each on 32 vCPUs (AMD EPYC, Intel Xeon).", "rev-vdW-DF2 relaxation in VASP, with the learned potential PET-MAD-S choosing the steps, 12 runs (72 to 152 atoms): 750 to 3,378 s each on 32 vCPUs (AMD EPYC, Intel Xeon).", "rev-vdW-DF2 relaxation in VASP, with the learned potential PET-MAD-S choosing the steps, 4 runs (48 atoms): 742 to 1,230 s each on 16 vCPUs (AMD EPYC).", "single points in VASP, in rev-vdW-DF2, optB88-vdW, BEEF-vdW, 4 runs (72 to 152 atoms): 589 to 1,672 s each on 32 vCPUs (AMD EPYC, Intel Xeon).", "single points in VASP, in r²SCAN+rVV10, 5 runs (48 to 152 atoms): 900 to 3,866 s each on 32 vCPUs (AMD EPYC, Intel Xeon).", "single points in VASP, in rev-vdW-DF2, with spin, 3 runs (88 to 152 atoms): 618 to 1,319 s each on 32 vCPUs (AMD EPYC, Intel Xeon).", "single points in VASP, in rev-vdW-DF2, optB88-vdW, BEEF-vdW (48 atoms): 1,268 s on 16 vCPUs (Intel Xeon).", "search over packings with the learned potential PET-MAD-S and D3, 6 runs (59 to 88 atoms): 271 to 884 s each on 16 vCPUs (AMD EPYC, Intel Xeon)."]}